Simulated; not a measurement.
{"property": "how strain changes a point defect's energies", "host": "α-quartz", "formula": "SiO2", "defect": "Ga on a site of Si paired with Sn on a site of Si", "symbol": "Ga_Si–Sn_Si", "method": "Plane-wave PAW DFT, in a supercell of 144 sites with one k-point away from Γ, Gaussian smearing of 0.01 eV and no symmetry, at 0 K and without vibrations, dispersion or spin–orbit coupling. Each charge starts from its own lowest site, structure and spin, which a search of many sites, rebonded shapes and random moves had found in r²SCAN and HSE06, without strain and with an older build. HSE06 relaxed the atoms to 0.005 eV/Å without strain, and to 0.01 at each strain of the series. DD-r²SCAN and r²SCAN each moved the atoms again, without strain. Each method has its own lattice and elastic constants, and its cutoff's middle is 510 eV in HSE06, 570 eV in DD-r²SCAN and 570 eV in r²SCAN. DD-r²SCAN is a dielectric-dependent global hybrid on r²SCAN, whose 41.7% of exact exchange is the inverse of r²SCAN's optical permittivity. G₀W₀ gives only the slope of the host's gap, on r²SCAN's orbitals and lattice and among 4×4×2 k-points, and warned that its gap or screening isn't converged. Each relaxed cell was searched for lower electronic states, with an open shell's net spin held. A strained one starts from the unstrained structure and magnetic order, so another form may come lower under strain. Dipoles come from the stress less the perfect supercell's, averaged over the defect's own symmetry. Charged formation energies have Kumagai and Oba's correction, with r²SCAN's static permittivity and its slope in the strain. Their dipoles take the band edge's own slope, in place of the program's estimated offset.", "known_error": "Against measurements, and as a share of their mean size, HSE06 missed the volumes of 12 dopants in Si, Ge, GaAs and diamond by 20% on average, the pressure shifts of 16 levels in Si, Ge, GaAs and InP by 19%, and the traceless dipoles of 6 defects in Si and diamond by 26%, with every clear sign right. Most of those levels' shifts are largely the band's own. No other host was checked, and so no oxide or nitride.", "definitions": "Strain and stress are positive in tension. The conventional cell's a lies along x and its b in the plane of x and y, and tensors are listed as xx, yy, zz, yz, xz and xy. The elastic dipole is minus the formation energy's slope in the strain, with the atoms' chemical potentials fixed. The relaxation volume is that energy's slope in the pressure, where 1 Å³ is 6.24 meV/GPa. It's the crystal's change of volume at a fixed number of sites. An atom's listed neighbours are only its nearest, and may leave out bonds that are over about a tenth longer. A charged defect's values depend on where its electrons go, and have the Fermi level tied to the valence band's top unless they name the conduction band. Where a strain splits either edge, dipoles and slopes take its mean, while the series takes the highest valence state and the lowest conduction one. Under biaxial strain the crystal is a film on the named plane with a free face, and under uniaxial stress a bar along the named direction with free sides, both by linear elasticity. Slopes are for the printed orientation under each equivalent plane or direction. The series takes at each sign the one that lowers the energy most, as if the defect could turn. Each charge is oriented and turned by itself, so the difference of two charges' printed slopes needn't be a level's. The values hold only for the printed form and its copies under the host's symmetry. Any form on an unlike site or along an unlike bond wasn't strained, though it can lie close in energy and have slopes of the other sign.", "notes": ["In this host relaxation volumes, and the slopes that follow from them, can depend on the supercell's size. In r²SCAN a larger supercell changed 5 of 14 tested states' relaxation volumes in this host by 12 to 26%.", "A charged state's volume from the pressure series' energies is rough in this host. A level that involves a strongly relaxed state can depend on the cell. ", "At the charge -1: In the search this pair lay above its separated parts at every Fermi level, so it isn't bound, and would last only while they can't move.", "By the search it can also take the charge -2 and +1, at which it wasn't strained.", "All the methods share a supercell and k-point that needn't have the host's symmetry. Where an unpaired electron has nearly equal orbitals to choose from, that can pick one or turn the dipole."], "host_crystal": {"space_group": "P3_221", "a_b_c_Å": {"HSE06": [4.982, 4.982, 5.467], "DD-r²SCAN": [4.904, 4.904, 5.392], "r²SCAN": [4.919, 4.919, 5.416]}, "volume_per_atom_Å3": {"HSE06": 13.06, "DD-r²SCAN": 12.48, "r²SCAN": 12.61}, "bulk_modulus_GPa": {"HSE06": 32, "DD-r²SCAN": 36, "r²SCAN": 38}, "elastic_constants_in_HSE06_GPa": {"C11": 87, "C12": -3, "C13": 7, "C14": 20, "C24": -20, "C33": 94, "C44": 55, "C56": 20, "C66": 45}, "band_gap_eV": {"HSE06": 7.7, "DD-r²SCAN": 10.63, "r²SCAN": 6.61}, "gap_under_pressure_meV_per_GPa": {"HSE06": 105.0, "DD-r²SCAN": 129.0, "r²SCAN": 93.1, "G₀W₀": 77.2}, "dipole_to_add_per_unit_charge_for_the_conduction_band_in_HSE06_eV": [3.5, 3.5, 3.0, 0.0, 0.0, 0.0]}, "states": [{"charge": 0, "net_spin_μB": 1, "structure_in_HSE06": {"point_group_within_0.04_Å": "1", "in_words": "One Ga has 3 O at 1.76 to 1.77 Å and 1 O at 1.99 Å, and lies 0.44 Å from a site of Si, which in the perfect crystal has 4 neighbours at a mean 1.61 Å. One Sn has 4 O at 1.89 to 2.01 Å, and lies on a site of Si, which in the perfect crystal has 4 neighbours at a mean 1.61 Å. The host's other largest moves are O by 0.56 Å, O by 0.44 Å, O by 0.43 Å and O by 0.41 Å. The largest moments, in μB, are 0.86 on O.", "nearest_atoms_Å": ["Sn -1.41 0.29 -1.02", "Ga 1.41 -0.22 1.02", "O 2.87 -0.51 0.09", "O 1.24 1.11 2.19", "O 0.29 -1.57 1.29", "O -2.49 -0.32 0.40", "O -1.91 1.97 -1.74", "O -1.30 -1.05 -2.36", "O 0.45 0.76 -0.42"]}, "Bader_charges_and_volumes_in_HSE06": "Ga +2.04 e and 8.8 Å³; Sn +2.60 e and 12.8 Å³; the perfect host's O -1.68 e and 18.2 Å³; the perfect host's Si +3.35 e and 2.7 Å³", "elastic_dipole_eV": {"HSE06": [6.1, 1.9, 2.9, 0.6, -3.2, -1.8], "DD-r²SCAN": [7.2, 2.3, 3.8, 0.8, -3.4, -1.8], "r²SCAN": [6.9, 2.7, 2.2, -0.1, -3.5, -2.1]}, "relaxation_volume_Å3": {"HSE06": 18.6, "DD-r²SCAN": 19.9, "r²SCAN": 17.2}, "slopes_of_the_formation_energy": {"meV_per_%_of_biaxial_strain": {"(0 0 1)": {"HSE06": -76, "DD-r²SCAN": -89, "r²SCAN": -91}}, "meV_per_%_of_strain_under_uniaxial_stress": {"[1 0 0]": {"HSE06": -56, "DD-r²SCAN": -63, "r²SCAN": -63}, "[1 1 0]": {"HSE06": -21, "DD-r²SCAN": -19, "r²SCAN": -15}, "[0 1 0]": {"HSE06": -33, "DD-r²SCAN": -31, "r²SCAN": -35}}}}, {"charge": -1, "net_spin_μB": 0, "structure_in_HSE06": {"point_group_within_0.1_Å": "1", "in_words": "One Ga has 4 O at 1.80 to 1.82 Å, and lies 0.27 Å from a site of Si, which in the perfect crystal has 4 neighbours at a mean 1.61 Å. One Sn has 4 O at 1.88 to 1.93 Å, and lies 0.21 Å from a site of Si, which in the perfect crystal has 4 neighbours at a mean 1.61 Å. The host's other largest moves are O by 0.63 Å, O by 0.52 Å, O by 0.40 Å and O by 0.36 Å.", "nearest_atoms_Å": ["Sn -1.29 0.23 -0.93", "Ga 1.29 -0.16 0.93", "O 2.95 -0.47 0.33", "O 1.24 0.98 2.33", "O 0.32 -1.63 1.36", "O 0.49 0.64 -0.49", "O -2.52 -0.40 0.40", "O -2.02 1.87 -1.64", "O -1.41 -1.11 -2.31"]}, "Bader_charges_and_volumes_in_HSE06": "Ga +2.05 e and 8.4 Å³; Sn +2.58 e and 12.6 Å³", "elastic_dipole_eV": {"HSE06": [8.3, 1.9, 2.8, 1.8, -0.8, -1.5], "DD-r²SCAN": [9.4, 2.6, 3.9, 1.9, -0.8, -1.7], "r²SCAN": [9.2, 2.8, 4.3, 1.7, -0.9, -1.5]}, "relaxation_volume_Å3": {"HSE06": 22.3, "DD-r²SCAN": 24.0, "r²SCAN": 23.2}, "relaxation_volume_with_the_Fermi_level_at_the_conduction_band_Å3": {"HSE06": 5.5, "DD-r²SCAN": 3.3, "r²SCAN": 8.3}, "slopes_of_the_formation_energy": {"meV_per_%_of_biaxial_strain": {"(0 0 1)": {"HSE06": -98, "DD-r²SCAN": -113, "r²SCAN": -110}}, "meV_per_%_of_strain_under_uniaxial_stress": {"[1 0 0]": {"HSE06": -73, "DD-r²SCAN": -79, "r²SCAN": -77}, "[1 1 0]": {"HSE06": -23, "DD-r²SCAN": -18, "r²SCAN": -18}, "[0 1 0]": {"HSE06": -45, "DD-r²SCAN": -47, "r²SCAN": -43}}}}], "levels": [{"transition": "(0/-1)", "above_the_valence_band_eV": {"HSE06": 1.55, "DD-r²SCAN": 3.41, "r²SCAN": 0.88}, "growth_of_its_distance_from_the_valence_band_meV_per_GPa": {"HSE06": 23, "DD-r²SCAN": 25, "r²SCAN": 38}, "growth_of_its_distance_from_the_conduction_band_meV_per_GPa": {"HSE06": 82, "DD-r²SCAN": 104, "r²SCAN": 55}}], "agreement_of_the_methods": "Each of the defect's volumes and slopes has 3 methods. Of the 13 that aren't close to zero, they agree on every sign, and their range is a median 14% of the largest size. They agree on the order of the charges' volumes. With r²SCAN in a supercell of 288 sites with its own shape and k-point, the relaxation volume of the charge 0 is 17.8 Å³ against 17.2, which differs by 5% of the host's volume per atom. Its dipole's components change by up to 0.6 eV and its principal values by 1.0, of at most 9.3. With r²SCAN in a supercell of 288 sites with its own shape and k-point, the relaxation volume of the charge -1 is 24.6 Å³ against 23.2, which differs by 11% of the host's volume per atom. Its dipole's components change by up to 0.6 eV and its principal values by 0.8, of at most 9.8.", "series_in_HSE06": {"hydrostatic_pressure": {"volume_change_%": [-1.5, 0.0, 1.5], "pressure_GPa": [0.52, 0.0, -0.45], "band_gap_eV": [7.754, 7.702, 7.649], "charge_0": {"change_in_formation_energy_meV": [58, 0, -52], "mean_distance_from_Ga_to_its_3_nearest_O_Å": [1.769, 1.769, 1.77], "mean_distance_from_Sn_to_its_4_nearest_O_Å": [1.922, 1.923, 1.923]}, "charge_-1": {"change_in_formation_energy_meV": [71, 0, -67], "mean_distance_from_Ga_to_its_4_nearest_O_Å": [1.806, 1.806, 1.807], "mean_distance_from_Sn_to_its_4_nearest_O_Å": [1.912, 1.913, 1.913]}, "(0/-1)_above_the_valence_band_eV": [1.562, 1.548, 1.533]}, "biaxial_strain_on_(0 0 1)": {"strain_%": [-2.0, -1.0, 0.0, 1.0, 2.0], "stress_GPa": [-1.82, -0.88, 0.0, 0.78, 1.53], "volume_change_per_unit_strain": 1.85, "band_gap_eV": [7.834, 7.768, 7.702, 7.633, 7.55], "rise_of_the_valence_top_beyond_its_mean_slope_meV": [-1, -1, 0, 4, 21], "charge_0": {"change_in_formation_energy_meV": [153, 76, 0, -74, -144], "mean_distance_from_Ga_to_its_3_nearest_O_Å": [1.766, 1.768, 1.769, 1.771, 1.772], "mean_distance_from_Sn_to_its_4_nearest_O_Å": [1.922, 1.922, 1.923, 1.923, 1.924]}, "charge_-1": {"change_in_formation_energy_meV": [206, 101, 0, -100, -204], "mean_distance_from_Ga_to_its_4_nearest_O_Å": [1.804, 1.805, 1.806, 1.808, 1.809], "mean_distance_from_Sn_to_its_4_nearest_O_Å": [1.911, 1.912, 1.913, 1.914, 1.914]}, "(0/-1)_above_the_valence_band_eV": [1.601, 1.573, 1.548, 1.522, 1.488]}, "uniaxial_stress_along_[1 0 0]_unless_another_is_named": {"strain_%": [-1.0, 0.0, 1.0], "stress_GPa": [-0.8, 0.0, 0.8], "volume_change_per_unit_strain": 0.89, "band_gap_eV": [7.733, 7.702, 7.657], "rise_of_the_valence_top_beyond_its_mean_slope_meV": [0, 0, 13], "charge_0": {"direction": ["[1 1 0]", null, "[1 0 0]"], "change_in_formation_energy_meV": [20, 0, -58], "mean_distance_from_Ga_to_its_3_nearest_O_Å": [1.768, 1.769, 1.77], "mean_distance_from_Sn_to_its_4_nearest_O_Å": [1.923, 1.923, 1.923]}, "charge_-1": {"direction": ["[1 1 0]", null, "[1 0 0]"], "change_in_formation_energy_meV": [22, 0, -90], "mean_distance_from_Ga_to_its_4_nearest_O_Å": [1.806, 1.806, 1.807], "mean_distance_from_Sn_to_its_4_nearest_O_Å": [1.912, 1.913, 1.913]}, "(0/-1)_above_the_valence_band_eV": [1.55, 1.548, 1.516]}}, "run_times": ["HSE06 relaxation and search for lower states of the perfect supercell, in the DFT code (144 atoms): 24 s on one H200.", "HSE06 relaxation and search for lower states, in the DFT code, 2 runs (144 atoms): 27 to 35 s each on one H100.", "HSE06 relaxations and searches for lower states under strain of the perfect supercell, in the DFT code, 2 runs (144 atoms): 36 to 37 s each on one H100.", "HSE06 relaxations and searches for lower states under strain of the perfect supercell, in the DFT code, 2 runs (144 atoms): 39 to 68 s each on one H200.", "HSE06 relaxations and searches for lower states under strain, in the DFT code, 2 runs (144 atoms): 145 to 258 s each on one H100.", "DD-r²SCAN relaxation and search for lower states of the perfect supercell, in the DFT code (144 atoms): 47 s on one H200.", "DD-r²SCAN relaxation and search for lower states, in the DFT code, 2 runs (144 atoms): 36 to 55 s each on one H100.", "r²SCAN relaxation and search for lower states of the perfect supercell, in the DFT code (144 atoms): 97 s on 8 vCPUs (AMD EPYC).", "r²SCAN relaxation and search for lower states, in the DFT code, 2 runs (144 atoms): 127 to 326 s each on 8 vCPUs (AMD EPYC 9755).", "r²SCAN relaxation and search for lower states of the perfect supercell, in the DFT code (288 atoms): 246 s on 16 vCPUs (AMD EPYC).", "r²SCAN relaxation and search for lower states, in the DFT code, 2 runs (288 atoms): 341 to 856 s each on 16 vCPUs (AMD EPYC 9755)."]}